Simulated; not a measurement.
{"formula": "ZnSnTeO6", "space_group": "P-31c", "property": "elastic stiffness", "method": {"name": "r²SCAN, from the stresses under strains of about 1% with the atoms relaxed, at 0 K", "program": "dft", "known_error": "In our tests of r²SCAN on semiconductors and insulators without moments, the bulk modulus was typically 6% from the measured one (167 crystals), and the shear modulus 4%, mostly too high (57)."}, "notes": ["The constants are the independent ones, in Voigt's notation, with x along a and y in the plane of a and b.", "The first three moduli are a polycrystal's, as Hill's means of Reuss's and Voigt's bounds, and they give the sound speeds and the Debye temperature. The hydrostatic bulk modulus is a single crystal's, in the limit of zero pressure. The minimum conductivity is Cahill's estimate of what vibrations alone would carry in the same solid fully disordered, at high temperature, and isn't the crystal's.", "An elastically stable crystal can still have unstable vibrations.", "The values leave out spin–orbit coupling.", "The remaining notes are on the crystal's structure and ground state.", "The gap of an oxide of Zn, Cd, In or tetravalent Sn in r²SCAN is often half the real one."], "structure": {"cell": {"a": 5.208, "c": 8.935}, "sites": [["Zn", "2b", 0, 0, 0], ["Sn", "2c", "1/3", "2/3", 0.25], ["Te", "2d", "2/3", "1/3", 0.25], ["O", "12i", 0.019, 0.3602, 0.631]], "relaxed_in": "r²SCAN", "starting_structure": "a guess, made by putting other elements into a known structure and scaling its cell"}, "values": {"bulk_modulus_GPa": 140, "shear_modulus_GPa": 56.0, "young_modulus_GPa": 148, "poisson_ratio": 0.32, "elastically_stable": true, "elastic_constants_GPa": {"C11": 293, "C12": 152, "C13": 73.9, "C33": 165, "C44": 42.1, "C15": -16.9}, "density_g_per_cm3": 6.45, "hydrostatic_bulk_modulus_GPa": 131, "bulk_modulus_bounds_GPa": [131, 150], "shear_modulus_bounds_GPa": [50.9, 61.1], "universal_anisotropy_index": 1.2, "bulk_over_shear_modulus": 2.5, "young_moduli_along_x_y_z_GPa": [191, 191, 141], "linear_compressibilities_along_x_y_z_per_TPa": [1.46, 1.46, 4.74], "longitudinal_sound_speed_km_per_s": 5.77, "transverse_sound_speed_km_per_s": 2.95, "mean_sound_speed_km_per_s": 3.3, "debye_temperature_K": 433, "minimum_lattice_thermal_conductivity_W_per_m_K": 1.3}, "ground_state": {"method": "r²SCAN", "program": "dft", "energy_above_hull_meV_per_atom": 72, "magnetic_order": "none"}, "notes_on_the_results": {"notes": ["The remaining notes are on the crystal's structure and ground state.", "The crystal lies 72 meV per atom above another structure of this formula, one built by analogy with a form of MnSnTeO₆, in space group P321."]}, "run_times": {"this_property": ["r²SCAN relaxation in a fixed cell for the elastic constants, 5 runs (18 atoms, 144 k-points): from 6 s (1 step) to 39 s (5 steps) on 16 vCPUs, summing to 90 s."]}}